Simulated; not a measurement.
{"material": "Pm-3m ThTe(110) on F-43m CdSe(110)", "family": "metals on semiconductors and insulators", "design": {"substrate": "CdSe F-43m", "film": "ThTe", "fit": 1}, "method": "One abrupt interface between two stoichiometric slabs in vacuum, at 0 K, with the film strained to the substrate. Indices are on the axes of each space group's standard setting. Each crystal was relaxed beforehand in r²SCAN+rVV10 in VASP. The learned potential PET-MAD ranked its faces and endings, and with D3 chose the arrangement, and but for magnetic metals and some other magnets set the film's thinning and inner displacements and each slab's far face, which DFT holds as they are. r²SCAN+rVV10 in our DFT code (PAW, 480 eV, dipole correction) relaxed up to 6 Å on each side of the interface, and the same atoms of each slab alone, for up to three pairs of endings. The values are those of the pair with the highest work of separation less the cost of its two cuts, which is the potential's less what the bare slabs gain in DFT. Band edges are those of the unstrained bulk crystals in HSE06, plus any spin–orbit shift from r²SCAN in VASP, lined up by the atoms' potentials in each slab's middle, and followed to the interface along any field there.", "check_against_measurements": {"summary": "The barriers were compared with published measurements on 249 pairs, whatever face was measured and with a pair's two barriers related by its measured gap, and were 0.45 eV off for electrons and 0.53 for holes (root mean square), with the largest misses on wide gaps. Their differences between two substrates under one metal beat predicting none, though for electrons only narrowly without the gaps of over 5 eV, but those between two metals on one substrate didn't: they were 0.44 eV off against 0.38, though 70% of those measured at 0.2 eV or more had the right sign. The works were compared with those of 62 pairs, mostly from liquid drops on ceramics or glass and then raised by 28% (the median by which the solid metals' calculated surface energies exceed their liquids' measured surface tensions), and were 0.76 J/m² too high on average, most of all on nitrides, SiC and diamond, and their differences were worse than predicting none (1.04 against 0.54 J/m²). The dipole is unchecked. Where two metals' barriers were calculated to differ by 0.65 eV or more, the measured difference was typically a third of that, so a ranking of metals is the calculation's, and may not hold in real contacts. The 25 electron barriers that were calculated at 0.6 eV or less, with 1.5 eV or more for holes, were 0.5 eV too low on average. About a fifth of the library was added after this comparison: most of its magnets, ordered alloys and semimetals, every crystal of over 24 atoms, and those with Pr, Nd or a noble gas. Eleven electron barriers with those metals, seven of them Cr's, were then 0.77 eV off, or 0.43 without Cr on BN, which was 2.2 eV too low. Three more were stopped unfinished.", "properties": {"electron barrier": {"bar": "missed, with an error in a change of substrate of 0.63 eV, against a bar of 0.40 and 1.31 for predicting no change", "least_change_taken_as_resolved": "0.65 eV"}, "hole barrier": {"bar": "missed, with an error in a change of substrate of 0.80 eV, against a bar of 0.40 and 1.71 for predicting no change", "least_change_taken_as_resolved": "0.8 eV"}}, "failed": {"a barrier's change between two metals on one substrate": "an error of 0.44 eV, against a bar of 0.40 and 0.38 for predicting no change", "work of separation": "an error in a change of 1.04 J/m², against a bar of 0.45 and 0.54 for predicting no change"}}, "known_limit": "Against measurements of liquid metals on crystals with a gap, this method's works of separation did worse than predicting no change. They are those of ideal, clean faces, and can be many times the measured ones, above all on diamond, SiC and nitrides. Our DFT code often warns that a k-mesh, which is shifted off Γ, lacks the crystal's symmetry. For 107 bulk crystals with that warning, the HSE06 gaps were within 0.1 eV of VASP's. Its effect on the slabs is untested.", "warnings": ["Nothing tests how far the two crystals would react in time, or whether this interface could be grown. Other faces, endings or oxygen contents can give very different values."], "caution": "Some of these results are doubtful; see the notes after them.", "substrate": {"formula": "CdSe", "space_group": "F-43m", "lattice_lengths_A": [6.111, 6.111, 6.111], "face": "(110)", "cells_in_the_ending": 1, "outer_planes_before_relaxing": "CdSe, CdSe at 2.2 Å", "on_the_relaxed_bare_face": "each element's outermost atom lies at a depth of 0.0 Å for Se and 0.7 Å for Cd", "hse06_gap_eV": 1.39, "r2scan_rvv10_gap_without_spin_orbit_coupling_eV": 1.01, "spin_orbit_coupling_included": true, "bare_ionisation_energy_eV": 6.18, "bare_electron_affinity_eV": 4.79}, "film": {"formula": "ThTe", "space_group": "Pm-3m", "lattice_lengths_A": [3.852, 3.852, 3.852], "face": "(110)", "cells_in_the_ending": 1, "outer_planes_before_relaxing": "ThTe, ThTe at 2.7 Å", "on_the_relaxed_bare_face": "each element's outermost atom lies at a depth of 0.0 Å for Te and 0.3 Å for Th", "note": "The lattice lengths are the unstrained crystal's, and the bare levels the strained film's.", "bare_work_function_eV": 2.6}, "fit": "4 cells of ThTe(110) on 3 of CdSe(110), with [001] along [1-1-2], in 79.2 Å² and 106 atoms; the film is strained by −2.9% and −2.9% in the plane and +2.5% along its normal", "values": {"electron_barrier_eV": -0.37, "hole_barrier_eV": 1.76, "work_of_separation_J_per_m2": 1.13, "shortest_distance_across_A": 2.9, "interface_dipole_eV": -1.82}, "standard_errors": {"electron_barrier_eV": 0.37, "hole_barrier_eV": 0.37, "interface_dipole_eV": 0.37}, "definitions": {"electron_barrier_eV": "The substrate's conduction edge less the Fermi level.", "hole_barrier_eV": "The Fermi level less the substrate's valence edge.", "work_of_separation_J_per_m2": "The energy to part the interface into two relaxed slabs, with the film still strained.", "shortest_distance_across_A": "The shortest distance between an atom of the substrate and one of the film.", "interface_dipole_eV": "How far joining raises the film's levels against the substrate's, from where a common vacuum level puts them.", "standard_errors": "Rough allowances for tied endings, a field in a slab, charge in r²SCAN's bands or a semimetal's gap on the k-mesh. They aren't statistical, and leave out the method's own error."}, "search": ["the learned potential PET-MAD, with D3's dispersion, relaxed 32 placings, and has a work of separation of 0.96 J/m² for this one", "CdSe ends, before relaxing and in one cell of its face, in CdSe, CdSe at 2.2 Å", "ThTe ends, before relaxing and in one cell of its face, in ThTe, ThTe at 2.7 Å"], "other_endings": [], "bonding": "shortest distance across 2.90 Å (Th–Se, the film's atom first); contacts within 1.17 times their covalent radii and 0.7 Å of both atoms' shortest: Th–Se 7.6 per nm² at 2.90–3.59 Å, Th–Cd 5.0 per nm² at 3.18–3.34 Å", "structure": {"cell_A": [[4.321, 6.111, 0.0], [-8.642, 6.111, 0.0], [0.0, 0.0, 50.4]], "symbols": "Cd Se Cd Se Cd Se Cd Se Cd Se Cd Se Cd Se Cd Se Cd Se Cd Se Cd Se Cd Se Cd Se Cd Se Cd Se Cd Se Cd Se Cd Se Cd Se Cd Se Cd Se Cd Se Cd Se Cd Se Cd Se Cd Se Cd Se Cd Se Cd Se Cd Se Cd Se Cd Se Cd Se Th Te Th Te Th Te Th Te Th Te Th Te Th Te Th Te Th Te Th Te Th Te Th Te Th Te Th Te Th Te Th Te Th Te Th Te Th Te Th Te", "substrate_atoms": 66, "positions_from_the_learned_potential_A": [[-4.32, 6.59, 7.96], [-2.15, 7.8, 7.23], [-2.16, 9.18, 9.45], [-4.32, 10.71, 9.62], [-4.32, 6.15, 11.78], [-2.16, 7.68, 11.69], [-2.16, 9.17, 13.88], [-4.32, 10.69, 13.88], [-4.32, 6.11, 16.05], [-2.16, 7.64, 16.05], [-2.16, 9.17, 18.21], [-4.32, 10.69, 18.21], [-4.32, 6.11, 20.37], [-2.16, 7.64, 20.37], [-2.16, 9.17, 22.53], [-4.32, 10.69, 22.53], [-4.28, 6.17, 24.6], [-2.13, 7.7, 24.75], [-2.14, 9.29, 26.85], [-4.29, 10.85, 26.75], [-3.91, 6.39, 28.72], [-2.12, 8.2, 29.27], [0.0, 0.48, 7.96], [-6.48, 7.8, 7.23], [2.17, 3.07, 9.45], [0.0, 4.6, 9.62], [0.01, 0.04, 11.78], [-6.48, 7.68, 11.69], [2.16, 3.06, 13.88], [-0.0, 4.58, 13.88], [0.0, 0.0, 16.05], [-6.48, 7.64, 16.05], [2.16, 3.06, 18.21], [-0.0, 4.58, 18.21], [-0.0, 0.0, 20.37], [-6.48, 7.64, 20.37], [2.16, 3.06, 22.53], [-0.0, 4.58, 22.53], [0.04, 0.11, 24.56], [-6.43, 7.69, 24.74], [-6.38, 9.25, 26.87], [-0.07, 4.34, 26.68], [-3.54, 11.67, 29.15], [-5.9, 8.07, 29.3], [0.0, 6.59, 7.96], [-2.15, 1.69, 7.23], [-2.16, 3.07, 9.45], [-4.32, 4.6, 9.62], [0.01, 6.15, 11.78], [-2.16, 1.57, 11.69], [-2.16, 3.06, 13.88], [-4.32, 4.58, 13.88], [0.0, 6.11, 16.05], [2.16, 7.64, 16.05], [-2.16, 3.06, 18.21], [-4.32, 4.58, 18.21], [0.0, 6.11, 20.37], [-2.16, 1.53, 20.37], [-2.16, 3.06, 22.53], [-4.32, 4.58, 22.53], [-0.06, 6.08, 24.66], [2.1, 7.58, 24.68], [-2.34, 2.89, 26.85], [-4.28, 4.71, 26.82], [-0.73, 4.98, 29.09], [-2.62, 2.07, 29.37], [-4.28, 9.74, 42.8], [-1.04, 9.74, 43.17], [-2.12, 8.21, 40.26], [-3.2, 11.26, 40.2], [-4.28, 9.73, 37.46], [-1.04, 9.73, 37.46], [-2.12, 8.21, 34.66], [-3.19, 11.26, 34.7], [-4.2, 9.5, 31.45], [-1.02, 9.85, 32.09], [0.04, 6.69, 42.8], [3.28, 6.68, 43.17], [2.2, 5.15, 40.26], [1.12, 8.21, 40.2], [0.04, 6.68, 37.46], [3.28, 6.68, 37.46], [2.19, 5.15, 34.72], [1.12, 8.21, 34.62], [-0.02, 6.93, 31.47], [3.25, 6.58, 32.11], [-6.44, 6.69, 42.8], [-3.2, 6.68, 43.17], [-4.28, 5.15, 40.26], [-5.36, 8.21, 40.2], [-6.44, 6.68, 37.46], [-3.2, 6.68, 37.46], [-4.28, 5.15, 34.76], [-5.35, 8.22, 34.62], [-6.55, 6.71, 31.88], [-3.23, 6.56, 32.1], [-2.12, 3.63, 42.8], [1.12, 3.63, 43.17], [0.04, 2.1, 40.26], [-1.04, 5.15, 40.2], [-2.12, 3.62, 37.46], [1.12, 3.62, 37.46], [0.04, 2.1, 34.7], [-1.04, 5.16, 34.67], [-2.03, 3.59, 31.78], [1.15, 3.71, 32.03]], "relaxed_positions_A": [[-4.32, 6.59, 7.96], [-2.15, 7.8, 7.23], [-2.16, 9.18, 9.45], [-4.32, 10.71, 9.62], [-4.32, 6.15, 11.78], [-2.16, 7.68, 11.69], [-2.16, 9.17, 13.88], [-4.32, 10.69, 13.88], [-4.32, 6.11, 16.05], [-2.16, 7.64, 16.05], [-2.16, 9.17, 18.21], [-4.32, 10.69, 18.21], [-4.32, 6.11, 20.37], [-2.16, 7.64, 20.37], [-2.16, 9.17, 22.53], [-4.32, 10.69, 22.53], [-4.28, 6.17, 24.63], [-2.13, 7.7, 24.74], [-2.17, 9.29, 26.88], [-4.33, 10.85, 26.74], [-3.95, 6.4, 28.68], [-2.18, 8.19, 29.26], [0.0, 0.48, 7.96], [-6.48, 7.8, 7.23], [2.17, 3.07, 9.45], [0.0, 4.6, 9.62], [0.01, 0.04, 11.78], [-6.48, 7.68, 11.69], [2.16, 3.06, 13.88], [0.0, 4.58, 13.88], [0.0, 0.0, 16.05], [-6.48, 7.64, 16.05], [2.16, 3.06, 18.21], [0.0, 4.58, 18.21], [0.0, 0.0, 20.37], [-6.48, 7.64, 20.37], [2.16, 3.06, 22.53], [0.0, 4.58, 22.53], [0.02, 0.11, 24.59], [-6.44, 7.69, 24.72], [-6.4, 9.22, 26.9], [-0.08, 4.32, 26.67], [-3.5, 11.63, 29.14], [-6.0, 7.99, 29.27], [0.0, 6.59, 7.96], [-2.15, 1.69, 7.23], [-2.16, 3.07, 9.45], [-4.32, 4.6, 9.62], [0.01, 6.15, 11.78], [-2.16, 1.57, 11.69], [-2.16, 3.06, 13.88], [-4.32, 4.58, 13.88], [0.0, 6.11, 16.05], [2.16, 7.64, 16.05], [-2.16, 3.06, 18.21], [-4.32, 4.58, 18.21], [0.0, 6.11, 20.37], [-2.16, 1.53, 20.37], [-2.16, 3.06, 22.53], [-4.32, 4.58, 22.53], [-0.06, 6.07, 24.7], [2.09, 7.6, 24.67], [-2.32, 2.83, 26.93], [-4.28, 4.66, 26.8], [-0.77, 5.09, 29.08], [-2.67, 1.99, 29.4], [-4.26, 9.68, 42.8], [-1.02, 9.68, 43.18], [-2.1, 8.15, 40.27], [-3.18, 11.21, 40.2], [-4.26, 9.68, 37.46], [-1.02, 9.68, 37.46], [-2.11, 8.16, 34.64], [-3.17, 11.21, 34.72], [-4.19, 9.55, 31.51], [-0.99, 9.74, 32.08], [0.06, 6.63, 42.8], [3.3, 6.63, 43.18], [2.22, 5.1, 40.27], [1.14, 8.15, 40.2], [0.06, 6.62, 37.46], [3.3, 6.62, 37.46], [2.22, 5.09, 34.71], [1.14, 8.14, 34.69], [0.04, 6.73, 31.68], [3.3, 6.55, 32.1], [-6.42, 6.63, 42.8], [-3.18, 6.63, 43.18], [-4.26, 5.1, 40.27], [-5.34, 8.15, 40.2], [-6.42, 6.62, 37.46], [-3.18, 6.62, 37.46], [-4.26, 5.09, 34.72], [-5.35, 8.14, 34.7], [-6.49, 6.61, 31.88], [-3.22, 6.54, 32.08], [-2.1, 3.57, 42.8], [1.14, 3.57, 43.18], [0.06, 2.04, 40.27], [-1.02, 5.1, 40.2], [-2.1, 3.57, 37.46], [1.14, 3.57, 37.46], [0.06, 2.04, 34.69], [-1.01, 5.11, 34.68], [-2.05, 3.55, 31.75], [1.17, 3.61, 32.03]], "largest_force_eV_per_A": 0.072}, "notes_on_the_results": {"warnings": ["The Fermi level has reached r²SCAN's own conduction band, whose carriers hold it back, so the barriers are less sure. The edges are read just behind the relaxed atoms.", "A negative barrier's size isn't reliable, since the edges were corrected after the charge had settled, and the k-mesh misses the band's extremum. It means that there is little or no barrier, and that the other is about the gap.", "The joined cell has rearranged, moving an atom of Cd in CdSe by 1.3 Å, and another search could end elsewhere.", "The crystals have begun to react or mix, and the values include that. These atoms have lost at least half of their shortest bonds to their own crystal, and are bonded to the other: 1 Se of CdSe (from Cd to Th)."]}, "run_times": ["structure search with the learned potential PET-MAD and D3 (106 atoms): 131 s on 16 vCPUs (Intel Xeon).", "r²SCAN+rVV10 potentials and edges of a bulk crystal in our DFT code (2 atoms): 6 s on 16 vCPUs (Intel Xeon).", "HSE06 band edges of a bulk crystal in our DFT code (2 atoms): 11 s on 16 vCPUs (Intel Xeon).", "r²SCAN+rVV10 relaxation of a slab in our DFT code, 3 runs (40 to 106 atoms): 36 to 725 s each on 16 vCPUs (AMD EPYC).", "r²SCAN+rVV10 single point of a slab in our DFT code, 3 runs (40 to 106 atoms): 25 to 307 s each on 16 vCPUs (AMD EPYC)."]}